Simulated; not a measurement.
{"formula": "Hf2NiCu3", "space_group": "P4mm", "property": "orbital make-up of the electronic states", "method": {"name": "r²SCAN, with Löwdin's projections of the states", "program": "our DFT code", "known_error": "In our tests on 61 crystals, our DFT code and VASP agreed within 0.05 eV on a centre and 1 point on a share nine times in ten, but another choice of orbitals often changes a share by 10 to 60% of itself, and typically moves a centre by 0.1 eV, or by 0.3 for an early metal's d and 0.7 for a metal's p."}, "notes": ["Our DFT code projects the states on free atoms' orbitals, made orthogonal by Löwdin's method, and our own script averages over energy, so counts and shares are approximate.", "A shell's centre is the mean energy of the middle 80% of its filled states, over all its element's atoms, and its marks are the means around their 10% and 90% points. Its count includes its share of the bonds, so a formally empty shell has one too.", "Energies are from the Fermi level, and states are counted down to −12 eV, or −17 for Hf 5d. A shell may have gaps between its marks, so its centre is a mean and needn't be a level. Weight in a distant band can pull a mark far out, and the centre too.", "Densities of states are of both spins, and are converged to about 5%, except beside narrow peaks and in dips. Those at the Fermi level are averaged over about 0.1 eV, so beside a steep edge they take in its tail.", "The rest of the states lies in shells that aren't named, such as most elements' outer s, or in no orbital, as between the atoms. Most metals' empty p shells aren't projected on, so their neighbours' counts and shares take in part of that weight.", "These states are calculated without spin–orbit coupling, which would split Hf 5d."], "caution": "The crystal's structure or ground state is in some doubt; see the notes after the results.", "structure": {"cell": {"a": 3.269, "c": 8.199}, "sites": [["Hf", "1a", 0, 0, 0], ["Hf", "1b", 0.5, 0.5, 0.4884], ["Ni", "1a", 0, 0, 0.3285], ["Cu", "1a", 0, 0, 0.6702], ["Cu", "1b", 0.5, 0.5, 0.17], ["Cu", "1b", 0.5, 0.5, 0.82]], "relaxed_in": "r²SCAN", "starting_structure": "a guess, made by putting other elements into a known structure and scaling its cell"}, "values": {"filled_shells": {"Hf 5d": {"electrons_per_atom": 3.3, "centre_eV": -2.78, "lower_mark_eV": -5.2, "upper_mark_eV": -0.5}, "Ni 3d": {"electrons_per_atom": 8.8, "centre_eV": -2.06, "lower_mark_eV": -3.5, "upper_mark_eV": -1.1}, "Cu 3d": {"electrons_per_atom": 9.6, "centre_eV": -3.69, "lower_mark_eV": -4.6, "upper_mark_eV": -2.6}}, "states_at_the_fermi_level_per_eV_per_atom": 0.31, "mean_states_per_eV_per_atom_in_ranges_from_the_fermi_level": {"−1.5 to 0 eV": 0.54, "−0.3 to 0 eV": 0.45, "0 to 0.3 eV": 0.22, "0 to 1.5 eV": 0.46}, "shares_at_the_fermi_level_percent": {"Hf 5d": 58, "Ni 3d": 12, "Cu 3d": 10, "the rest": 21}, "states_at_the_fermi_level_per_eV_per_atom_of_its_element": {"Hf 5d": 0.54, "Ni 3d": 0.22, "Cu 3d": 0.059}}, "ground_state": {"method": "r²SCAN", "program": "our DFT code", "energy_above_hull_meV_per_atom": 44, "magnetic_order": "ferromagnetic", "kind_of_order_is_decided_in_this_method": false}, "notes_on_the_results": {"notes": ["Within 1.5 eV of the Fermi level the density of states, per eV and atom and averaged over about 0.1 eV, is highest (1.05) at the upper end of that range. Within 1.5 eV of the Fermi level it is lowest (0.21) at +0.20 eV.", "The remaining notes are on the crystal's structure and ground state.", "The magnetic order is undecided, since a rougher run with opposed spins, which are slight within the atomic spheres, ended near or below parallel spins and wasn't followed up. DFT often gives a metal weak moments that the real one lacks, so this one's may not be real."]}, "run_times": {"this_property": ["Our DFT code, r²SCAN single point with density of states (6 atoms, 605 k-points, 3,200-point k-mesh for the density of states, spin-polarised): 55 s on 16 vCPUs (AMD EPYC)."]}}